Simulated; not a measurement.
{"reaction": "Ti(CH3CH(CH3)O)4 + CH3 → Ti(CH3CH(CH3)O)3(CH3C(CH3)O) + CH4", "what": "Abstraction in the gas: CH3 takes H from C.", "abbreviations": {"CH3CH(CH3)O": "isopropoxide"}, "about": "One reaction of two uncharged molecules in the gas. The first is a precursor for atomic layer or chemical vapour deposition, a fragment of one or the product of its earlier exchanges, and the other a co-reactant, etchant, by-product or radical that it may meet. Such reactions run where doses overlap, and are only analogues of those on a surface. The reaction was listed by rule, so the same pair may react faster in another way, and its molecules may never have been made. Each is taken as a monomer, though some, such as BH3 and many of Al's, dimerise. Formulas show which atoms are joined, and no multiple bonds.", "method": {"program": "PySCF 2.15.1, in Gaussian basis sets with density fitting. Elements beyond Kr have scalar-relativistic core potentials, and lighter ones no relativity.", "search": "The learned potential OrbMol-v2 searched each molecule's shapes, conformers and spins. It sought the path from random guesses with the bonds half made, and by drawing the free molecules together, and followed each saddle down on both sides. Isomers of one complex are taken to interconvert freely.", "structures": "The lowest few forms of each molecule and the lowest path's saddles were relaxed in ωB97X-D3(BJ), in def2-TZVP with def2-SVP on C and H. So were that path's intermediates, and the reactants' complex and the deepest one where the potential binds them by over 34 kJ/mol, in one whole spin. That functional also gave the harmonic vibrations (by finite differences), the dipoles, the Mayer bond orders and the Hirshfeld charges, whose free atoms are spherical, spin-restricted Hartree–Fock ones.", "energies": "Single points on those structures in def2-TZVPD, with no counterpoise correction. ωB97M-V is the main method, and each molecule has the spin that is lowest in it. Open shells are unrestricted, and so is a singlet saddle, pair's complex or molecule with a partly filled d shell, where ωB97X-D3(BJ) finds that lower. Those states were tested for stability only in that functional, from which the others start. The d⁰ molecules of Cr, Ru and Os were tested too, unless a doubt says otherwise, but are taken as open shells only where all four functionals prefer that by 8 kJ/mol or more, since exact exchange favours it. Other singlet molecules are restricted and untested. r²SCAN has no exact exchange, and usually puts barriers too low. Spin–orbit coupling is left out, but for the levels of free O, OH and halogen atoms, which are from separate first-order PBE0 runs in our DFT code.", "thermal_terms": "Ideal gases at 1 bar, of rigid rotors with unscaled harmonic vibrations, each in one conformer. The entropy of modes under about 100 cm⁻¹ is damped by Grimme's formula. All the methods share these terms.", "rates": "Transition-state theory from the free reactants over each saddle, with Eckart's tunnelling. That is in series with their meeting, as hard spheres 5 Å across, and with the products' parting, by detailed balance with such a meeting (or for a single product, with its falling apart at kT/h). They're forward rates, in the limit of high pressure, with any complex in a steady state. An error of 10 kJ/mol changes one eightfold at 300 °C. The shared entropies' error can be tenfold too, and isn't in the spread."}, "known_errors": ["Against measurements on small molecules, ωB97M-V missed three of our five marks. Its reaction enthalpies are off by 7 kJ/mol on average (8%) in 27 cases with no transition metal, which passed, and by 20 (24%) in 14 with one, which missed. Its 16 rates of abstraction are off threefold on average, which passed. Its 12 other rates are off twentyfold, and their changes between like cases by 106%, which missed. The worst are its only two of transition metals: Ti(NMe2)4 with NH3 is ten million times too slow, for no known reason, and Fe(CO)4 with H2, which changes spin, 20,000 times too fast. Its 20 activation energies are off by 7 kJ/mol (42%), which missed. In that order CCSD(T), which lacks that Ti case, is off by 6%, 16%, elevenfold, eightfold and 21%. Four more cases have no calculated rate. Nearly all the rates are of silanes and germanes, and none is of Mo, W, Ru, Rh or Ir, nor of an exchange between centres, a silylation, an addition to an oxo or a transfer of O.", "In 47 random cases with a rate, most of them small, a separate search from other random starts gave one over ten times higher in 1 (2%), by 300,000 times, and over ten times lower in 2.", "DFT refines only the potential's lowest saddle for a stage, unless that fails. "], "molecules": {"Ti(CH3CH(CH3)O)4": {"spin": "singlet", "reacting_bonds": ["C–H 1.11 Å, order 0.93"], "dipole_D": 1.96, "symmetry_number": 1}, "CH3": {"spin": "doublet", "dipole_D": 0.0, "symmetry_number": 6}, "Ti(CH3CH(CH3)O)3(CH3C(CH3)O)": {"spin": "doublet", "dipole_D": 2.25, "symmetry_number": 1}, "CH4": {"spin": "singlet", "reacting_bonds": ["C–H 1.10 Å, order 1.00"], "dipole_D": 0.0, "symmetry_number": 12}}, "reaction_enthalpy_at_298_K_kJ_mol": {"ωB97M-V": -63.1, "PW6B95-D3(BJ)": -72.8, "PBE0-D3(BJ)": -68.1, "r²SCAN-D4": -69.4, "range": "9.7 kJ/mol, 14% of their mean size", "signs": "agree"}, "of_which_zero_point_kJ_mol": 3.4, "reaction_entropy_at_298_K_J_mol_K": 0.9, "ωB97M-V_reaction_free_energy_at_1_bar_kJ_mol": {"100 °C": -63.7, "200 °C": -64.0, "300 °C": -64.3, "400 °C": -64.6}, "paths": [{"whole_spin": "doublet", "tries": 224, "path": "The lowest found. A lower one may exist.", "stages": [{"saddle_between": "the reactants' complex and the products' complex, by descents on the potential, whose saddle is like this one", "imaginary_mode_cm-1": "1391i", "enthalpy_over_the_free_reactants_at_298_K_kJ_mol": {"ωB97M-V": 26.8, "PW6B95-D3(BJ)": 15.4, "PBE0-D3(BJ)": 9.3, "r²SCAN-D4": 8.1, "range": "18.7 kJ/mol, 126% of their mean size", "signs": "agree"}, "of_which_zero_point_kJ_mol": -3.7, "entropy_at_298_K_J_mol_K": -131.2, "parting": ["C–H 1.27 Å, order 0.56"], "forming": ["C–H 1.46 Å, order 0.47"], "charge_on_the_first_reactants_atoms_e": 0.03, "spin_on_them": 0.45, "structure_Å": "Ti 0.00 0.00 0.00; C 1.50 -0.75 3.09; H 0.49 -0.56 3.47; H 1.47 -1.65 2.45; H 2.17 -0.94 3.94; C 2.00 0.45 2.28; H 2.01 1.34 2.93; C 3.40 0.24 1.71; H 4.12 0.07 2.52; H 3.72 1.12 1.13; H 3.41 -0.64 1.04; O 1.10 0.73 1.22; C -0.16 -2.84 -2.12; H -1.24 -2.91 -1.93; H 0.14 -3.69 -2.76; H 0.04 -1.90 -2.68; C 0.62 -2.84 -0.81; H 0.41 -3.78 -0.27; C 2.13 -2.72 -1.02; H 2.51 -3.55 -1.63; H 2.65 -2.73 -0.05; H 2.36 -1.77 -1.53; O 0.17 -1.78 0.02; C 1.48 0.68 -3.76; H 0.54 0.35 -4.23; H 2.09 -0.21 -3.54; H 2.03 1.31 -4.47; C 1.19 1.44 -2.47; H 0.58 2.33 -2.72; C 2.46 1.89 -1.76; H 3.08 1.02 -1.49; H 2.21 2.43 -0.83; H 3.05 2.56 -2.40; O 0.41 0.63 -1.62; C -3.46 1.85 1.21; H -4.21 1.04 1.27; H -2.94 1.91 2.17; H -3.98 2.80 1.03; C -2.47 1.56 0.09; H -1.66 2.53 0.10; C -3.06 1.54 -1.30; H -3.79 0.72 -1.40; H -3.56 2.49 -1.54; H -2.26 1.37 -2.05; O -1.73 0.41 0.36; C -0.62 3.57 0.12; H -0.38 3.72 -0.94; H 0.18 3.11 0.71; H -1.12 4.42 0.59"}], "lowest_complexes_found": [{"what": "the reactants' complex", "enthalpy_over_the_free_reactants_at_298_K_kJ_mol": {"ωB97M-V": -6.1, "PW6B95-D3(BJ)": -6.6, "PBE0-D3(BJ)": -7.2, "r²SCAN-D4": -4.9, "range": "2.3 kJ/mol, of values near zero", "signs": "agree"}, "entropy_at_298_K_J_mol_K": -104.6, "parting": ["C–H 1.11 Å, order 0.92"], "forming": ["C–H 2.79 Å, order 0.02"], "charge_on_the_first_reactants_atoms_e": -0.01, "spin_on_them": 0.04}]}], "rates": {"°C": [100, 200, 300, 400], "log10_rate_constant_cm3_per_molecule_and_s": {"ωB97M-V": [-16.5, -15.7, -15.2, -14.7], "PW6B95-D3(BJ)": [-15.0, -14.5, -14.2, -13.9], "PBE0-D3(BJ)": [-14.2, -13.9, -13.6, -13.4], "r²SCAN-D4": [-14.0, -13.8, -13.5, -13.3], "range": [2.5, 1.9, 1.7, 1.4]}, "ωB97M-V_log10_chance_per_collision": [-7.2, -6.6, -6.0, -5.6], "ωB97M-V_limited_at_300_°C_by": "a saddle", "ωB97M-V_tunnelling_factor_at_the_highest_saddle": [3.6, 2.2, 1.7, 1.5]}, "run_times": ["search over shapes, conformers and spins, with the learned potential OrbMol-v2, 2 runs (44 to 45 atoms): 182 to 238 s each on 16 vCPUs (AMD EPYC, Intel Xeon).", "ωB97X-D3(BJ) relaxations and vibrations, and single points in four functionals, in PySCF, 2 runs (44 to 45 atoms): 8,391 to 15,281 s each on 32 vCPUs (AMD EPYC, Intel Xeon).", "search over shapes, conformers and spins, with the learned potential OrbMol-v2, 2 runs (4 to 5 atoms): 9 to 13 s each on 4 vCPUs (AMD EPYC, Intel Xeon).", "ωB97X-D3(BJ) relaxations and vibrations, and single points in four functionals, in PySCF, 2 runs (4 to 5 atoms): 15 to 17 s each on 4 vCPUs (AMD EPYC).", "search for a reaction's path, with the learned potential OrbMol-v2 (49 atoms): 3,429 s on 16 vCPUs (AMD EPYC).", "ωB97X-D3(BJ) saddle search and vibrations, and single points in four functionals, in PySCF (49 atoms): 24,554 s on 32 vCPUs (AMD EPYC).", "ωB97X-D3(BJ) relaxation of a complex, its vibrations, and single points in four functionals, in PySCF (49 atoms): 21,420 s on 32 vCPUs (AMD EPYC).", "search for a reaction's path, with the learned potential OrbMol-v2 (49 atoms): 2,600 s on 32 vCPUs (AMD EPYC)."]}